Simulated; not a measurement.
{"material": "I-42d ZnGeAs₂(110) on F-43m CdS(110)", "family": "junctions of semiconductors and insulators", "design": {"substrate": "CdS F-43m", "film": "ZnGeAs2", "fit": 1}, "method": "One abrupt interface between two stoichiometric slabs in vacuum, at 0 K, with the film strained to the substrate. Indices are on the axes of each space group's standard setting. Each crystal was relaxed beforehand in r²SCAN+rVV10 in VASP. The learned potential PET-MAD ranked its faces and endings, and with D3 chose the arrangement, and but for magnetic metals and some other magnets set the film's thinning and inner displacements and each slab's far face, which DFT holds as they are. r²SCAN+rVV10 in our DFT code (PAW, 480 eV, dipole correction) relaxed up to 6 Å on each side of the interface, and the same atoms of each slab alone, for up to three pairs of endings. The values are those of the pair with the highest work of separation less the cost of its two cuts, which is the potential's less what the bare slabs gain in DFT. Band edges are those of the unstrained bulk crystals in HSE06, plus any spin–orbit shift from r²SCAN in VASP, lined up by the atoms' potentials in each slab's middle, and followed to the interface along any field there.", "check_against_measurements": {"summary": "The valence offsets were compared with published measurements on 103 pairs, whatever face was measured, and the conduction offsets on 40, many of them derived from measured gaps. They were 0.91 and 0.93 eV off (root mean square). Half of the valence offsets were within 0.38 eV, but 19 missed by over 1 eV, and the worst by 3.9 eV. Sorted afterwards, those with a face that is said to be made neutral by a partly filled plane, or with a warning of a field, did no better than predicting no change, and those with a gap of over 6 eV were about 1.2 eV off. The work and the dipole are unchecked. About a fifth of the library was added after this comparison: most of its magnets, ordered alloys and semimetals, every crystal of over 24 atoms, and those with Pr, Nd or a noble gas.", "properties": {"valence offset": {"bar": "missed, with a mean error in a change of 0.92 eV, against a bar of 0.35 and 1.76 for predicting no change", "least_change_taken_as_resolved": "0.95 eV"}, "conduction offset": {"bar": "missed, with a mean error in a change of 0.70 eV, against a bar of 0.35 and 1.42 for predicting no change", "least_change_taken_as_resolved": "0.95 eV"}}}, "known_limit": "Our DFT code often warns that a k-mesh, which is shifted off Γ, lacks the crystal's symmetry. For 107 bulk crystals with that warning, the HSE06 gaps were within 0.1 eV of VASP's. Its effect on the slabs is untested.", "warnings": ["Nothing tests how far the two crystals would react in time, or whether this interface could be grown. Other faces, endings or oxygen contents can give very different values."], "substrate": {"formula": "CdS", "space_group": "F-43m", "lattice_lengths_A": [5.862, 5.862, 5.862], "face": "(110)", "cells_in_the_ending": 1, "outer_planes_before_relaxing": "CdS, CdS at 2.1 Å", "on_the_relaxed_bare_face": "each element's outermost atom lies at a depth of 0.0 Å for S and 0.7 Å for Cd", "hse06_gap_eV": 2.11, "r2scan_rvv10_gap_without_spin_orbit_coupling_eV": 1.5, "spin_orbit_coupling_included": true, "bare_ionisation_energy_eV": 6.69, "bare_electron_affinity_eV": 4.58}, "film": {"formula": "ZnGeAs2", "space_group": "I-42d", "lattice_lengths_A": [5.655, 5.655, 11.166], "face": "(110)", "cells_in_the_ending": 1, "outer_planes_before_relaxing": "ZnGeAs₂, ZnGeAs₂ at 2.0 Å", "on_the_relaxed_bare_face": "each element's outermost atom lies at a depth of 0.0 Å for As, 0.7 Å for Zn and 0.8 Å for Ge", "note": "The lattice lengths are the unstrained crystal's, and the bare levels the strained film's.", "hse06_gap_eV": 1.02, "r2scan_rvv10_gap_without_spin_orbit_coupling_eV": 0.65, "spin_orbit_coupling_included": true, "bare_ionisation_energy_eV": 5.24, "bare_electron_affinity_eV": 4.22}, "fit": "1 cell of ZnGeAs₂(110) on 2 of CdS(110), with [1-11] along [1-1-2], in 48.6 Å² and 92 atoms; the film is strained by +5.0% and +3.7% in the plane and −2.3% along its normal", "values": {"valence_offset_eV": 1.45, "conduction_offset_eV": 0.36, "work_of_separation_J_per_m2": 1.29, "shortest_distance_across_A": 2.34, "interface_dipole_eV": -0.01, "alignment": "staggered (type II), with the lower conduction edge in CdS and the higher valence edge in ZnGeAs₂"}, "standard_errors": {}, "definitions": {"valence_offset_eV": "The film's valence edge less the substrate's.", "conduction_offset_eV": "The film's conduction edge less the substrate's.", "work_of_separation_J_per_m2": "The energy to part the interface into two relaxed slabs, with the film still strained.", "shortest_distance_across_A": "The shortest distance between an atom of the substrate and one of the film.", "interface_dipole_eV": "How far joining raises the film's levels against the substrate's, from where a common vacuum level puts them."}, "search": ["the learned potential PET-MAD, with D3's dispersion, relaxed 32 placings, and has a work of separation of 1.30 J/m² for this one", "CdS ends, before relaxing and in one cell of its face, in CdS, CdS at 2.1 Å", "ZnGeAs₂ ends, before relaxing and in one cell of its face, in ZnGeAs₂, ZnGeAs₂ at 2.0 Å"], "other_endings": [], "bonding": "shortest distance across 2.34 Å (Ge–S, the film's atom first); contacts within 1.17 times their covalent radii and 0.7 Å of both atoms' shortest: Ge–S 2.1 per nm² at 2.34 Å, Zn–S 2.1 per nm² at 2.34 Å, As–Cd 4.1 per nm² at 2.58–2.64 Å", "structure": {"cell_A": [[4.145, 5.862, 0.0], [-4.145, 5.862, 0.0], [0.0, 0.0, 57.6]], "symbols": "Cd S Cd S Cd S Cd S Cd S Cd S Cd S Cd S Cd S Cd S Cd S Cd S Cd S Cd S Cd S Cd S Cd S Cd S Cd S Cd S Cd S Cd S As Zn Ge As As Zn Ge As As Zn Ge As As Zn Ge As As Zn Ge As As Zn Ge As As Zn Ge As As Zn Ge As As Zn Ge As As Zn Ge As As Zn Ge As As Zn Ge As", "substrate_atoms": 44, "positions_from_the_learned_potential_A": [[0.01, 0.44, 7.17], [-2.06, 7.45, 6.52], [2.08, 2.96, 8.62], [0.01, 4.42, 8.79], [0.0, 0.05, 10.85], [-2.07, 7.37, 10.76], [2.07, 2.93, 12.86], [-0.0, 4.4, 12.86], [0.0, 0.0, 14.94], [-2.07, 7.33, 14.94], [2.07, 2.93, 17.01], [-0.0, 4.4, 17.01], [0.0, 0.0, 19.08], [-2.07, 7.33, 19.08], [2.07, 2.93, 21.15], [-0.0, 4.4, 21.15], [-0.0, 0.01, 23.2], [-2.08, 7.35, 23.25], [2.06, 2.97, 25.31], [-0.01, 4.4, 25.24], [4.07, 5.77, 27.42], [-2.07, 7.31, 27.43], [0.01, 6.3, 7.17], [2.08, 7.45, 6.52], [-2.07, 2.96, 8.62], [0.01, 10.28, 8.79], [0.0, 5.91, 10.85], [2.08, 7.37, 10.76], [-2.07, 2.93, 12.86], [-0.0, 10.26, 12.86], [0.0, 5.86, 14.94], [2.07, 7.33, 14.94], [-2.07, 2.93, 17.01], [-0.0, 10.26, 17.01], [0.0, 5.86, 19.08], [2.07, 7.33, 19.08], [-2.07, 2.93, 21.15], [-0.0, 10.26, 21.15], [-0.01, 5.89, 23.19], [2.07, 7.33, 23.22], [-2.08, 2.94, 25.27], [0.0, 10.27, 25.28], [0.07, 5.72, 27.41], [2.05, 7.31, 27.33], [-2.01, 7.07, 51.08], [-4.06, 5.91, 50.38], [-0.11, 5.94, 50.3], [1.99, 7.07, 50.89], [0.02, 3.98, 48.89], [-2.06, 8.39, 48.96], [2.07, 8.48, 48.88], [-0.02, 9.87, 48.88], [2.06, 6.97, 46.9], [0.0, 5.52, 46.92], [-0.02, 11.39, 46.92], [-2.09, 6.96, 46.93], [-0.01, 9.89, 44.96], [2.06, 8.46, 44.96], [-2.08, 8.46, 44.96], [-0.01, 4.02, 44.97], [-2.09, 6.95, 43.01], [-0.02, 11.38, 43.01], [-0.01, 5.53, 43.01], [2.06, 6.96, 43.01], [-0.01, 4.03, 41.06], [-2.08, 8.46, 41.06], [2.06, 8.46, 41.05], [-0.01, 9.88, 41.06], [2.06, 6.95, 39.1], [-0.02, 5.52, 39.1], [-0.01, 11.39, 39.1], [-2.09, 6.96, 39.1], [-0.01, 9.89, 37.15], [2.06, 8.46, 37.15], [-2.08, 8.46, 37.15], [-0.01, 4.02, 37.15], [-2.09, 6.95, 35.19], [-0.02, 11.38, 35.19], [-0.01, 5.53, 35.2], [2.06, 6.96, 35.2], [-0.01, 4.02, 33.26], [-2.09, 8.44, 33.22], [2.06, 8.46, 33.23], [-0.01, 9.88, 33.26], [2.05, 6.94, 31.28], [0.0, 5.5, 31.3], [-0.02, 11.39, 31.3], [-2.07, 6.94, 31.27], [0.0, 9.87, 29.38], [2.14, 8.47, 29.35], [-2.15, 8.57, 29.4], [-0.02, 4.05, 29.38]], "relaxed_positions_A": [[0.01, 0.44, 7.17], [-2.06, 7.45, 6.52], [2.08, 2.96, 8.62], [0.01, 4.42, 8.79], [0.0, 0.05, 10.85], [-2.07, 7.37, 10.76], [2.07, 2.93, 12.86], [0.0, 4.4, 12.86], [0.0, 0.0, 14.94], [-2.07, 7.33, 14.94], [2.07, 2.93, 17.01], [0.0, 4.4, 17.01], [0.0, 0.0, 19.08], [-2.07, 7.33, 19.08], [2.07, 2.93, 21.15], [0.0, 4.4, 21.15], [-0.0, 0.01, 23.21], [-2.08, 7.35, 23.25], [2.06, 2.97, 25.32], [-0.02, 4.4, 25.23], [4.06, 5.77, 27.43], [-2.07, 7.3, 27.43], [0.01, 6.3, 7.17], [2.08, 7.45, 6.52], [-2.07, 2.96, 8.62], [0.01, 10.28, 8.79], [0.0, 5.91, 10.85], [2.08, 7.37, 10.76], [-2.07, 2.93, 12.86], [0.0, 10.26, 12.86], [0.0, 5.86, 14.94], [2.07, 7.33, 14.94], [-2.07, 2.93, 17.01], [0.0, 10.26, 17.01], [0.0, 5.86, 19.08], [2.07, 7.33, 19.08], [-2.07, 2.93, 21.15], [0.0, 10.26, 21.15], [-0.0, 5.89, 23.19], [2.07, 7.33, 23.21], [-2.07, 2.94, 25.29], [0.0, 10.27, 25.27], [0.07, 5.73, 27.41], [2.05, 7.31, 27.33], [-2.01, 7.07, 51.08], [-4.06, 5.91, 50.39], [-0.11, 5.93, 50.31], [1.99, 7.06, 50.9], [0.02, 3.98, 48.9], [-2.06, 8.38, 48.97], [2.07, 8.47, 48.89], [-0.02, 9.86, 48.88], [2.06, 6.97, 46.91], [0.0, 5.52, 46.92], [-0.02, 11.38, 46.93], [-2.09, 6.95, 46.94], [-0.01, 9.88, 44.97], [2.06, 8.45, 44.97], [-2.08, 8.45, 44.97], [-0.01, 4.02, 44.97], [-2.08, 6.95, 43.01], [-0.02, 11.38, 43.02], [-0.01, 5.52, 43.02], [2.06, 6.95, 43.02], [-0.01, 4.02, 41.06], [-2.08, 8.45, 41.06], [2.06, 8.45, 41.06], [-0.01, 9.88, 41.07], [2.06, 6.95, 39.11], [-0.02, 5.52, 39.11], [-0.01, 11.39, 39.11], [-2.09, 6.95, 39.11], [-0.01, 9.88, 37.16], [2.06, 8.45, 37.16], [-2.08, 8.45, 37.15], [-0.01, 4.02, 37.16], [-2.08, 6.95, 35.2], [-0.02, 11.38, 35.2], [-0.01, 5.52, 35.2], [2.06, 6.95, 35.2], [-0.02, 4.02, 33.26], [-2.09, 8.44, 33.23], [2.07, 8.45, 33.24], [-0.0, 9.87, 33.25], [2.06, 6.93, 31.28], [-0.0, 5.49, 31.31], [-0.02, 11.39, 31.31], [-2.08, 6.93, 31.26], [-0.0, 9.86, 29.38], [2.14, 8.47, 29.36], [-2.16, 8.56, 29.4], [-0.02, 4.05, 29.37]], "largest_force_eV_per_A": 0.014}, "run_times": ["structure search with the learned potential PET-MAD and D3 (92 atoms): 141 s on 16 vCPUs (AMD EPYC).", "r²SCAN+rVV10 potentials and edges of a bulk crystal in our DFT code, 2 runs (2 to 8 atoms): 7 to 13 s each on 16 vCPUs (Intel Xeon).", "HSE06 band edges of a bulk crystal in our DFT code, 2 runs (2 to 8 atoms): 7 to 28 s each on 16 vCPUs (Intel Xeon).", "r²SCAN+rVV10 relaxation of a slab in our DFT code, 3 runs (44 to 92 atoms): 31 to 327 s each on 16 vCPUs (AMD EPYC, Intel Xeon).", "r²SCAN+rVV10 single point of a slab in our DFT code, 3 runs (44 to 92 atoms): 34 to 136 s each on 16 vCPUs (AMD EPYC)."]}